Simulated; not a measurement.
{"property": "nucleation of a metal on a surface: a small cluster, flat against heaped", "metal": "Mg", "atoms": 2, "substrate": "bare TiN(111), ending in Ti", "series": ["Mg clusters on bare TiN(111), ending in Ti, by the number of atoms", "Clusters of 2 atoms on bare TiN(111), ending in Ti, by the metal", "Clusters of 2 Mg atoms, by the substrate"], "slab": "The slab was cut from the bulk crystal, with 7 atomic layers, of which 4 are Ti. The lowest 3 are held at the bulk's places. A held layer of O covers its back. Its cell has 96 atoms. This slab's lowest state is magnetic in r²SCAN+rVV10, and more weakly so in RPBE, which wasn't checked against a measurement.", "method": "Plane-wave PAW DFT, with a dipole correction, a 3×3 k-mesh and 0.15 eV of Gaussian smearing, from which the energies are extrapolated to none. PBEsol (cutoff 510 eV) chose the structures. r²SCAN+rVV10 (570 eV) and RPBE (510 eV) relaxed those again wherever they give a value, with no wider search. All are on r²SCAN+rVV10's lattice. In the DFT code each final energy had a search for lower electronic states with collinear spins, which doesn't try every magnetic order. There is no spin–orbit, zero-point or thermal term, and no vibrations were calculated. The free atom is in each method's lowest state, which needn't be the real atom's.", "search": "The learned potentials PET-MAD-S v1.6.0 and PET-OMat-S v1.0.0 (with D3) and a third one relaxed 350 random, grown and altered starts, and any that split or came within 4.3 Å of its periodic image was dropped. PBEsol at 450 eV on a 2×2 k-mesh shifted off Γ began to relax 15 of their low structures, and went on with 7, of which 3 had the full settings. A potential also chose some of the relaxations' steps, but every structure here ends on DFT's own forces (at most 0.06 eV/Å, or 0.08 in the other relaxed methods).", "definitions": "A cluster is heaped if an atom sits on top of others, or stands over 1.2 Å above one and clearly further from the slab, so an upright one counts. Any other is called flat, and can be tilted, puckered or even three-dimensional. Either may be a saddle. One under which a bond of the slab has parted counts apart, as reacted. Reactions, alloying and defects weren't searched for. But for their difference, the energies are of the lower of flat and heaped, and a positive binding is a gain.", "known_errors": "This method missed our own marks against measurements. In r²SCAN+rVV10, dimers' binding on metals had a median error of 47% (0.09 eV; always guessing the measured median gives 34%), too strong in 6 of 14, with the right sign in 10 of 11 changes over 0.1 eV. Lone atoms' binding, nearly all on metals, had a median error of 26% (0.53 eV; always guessing the measured median gives 15%), too strong in 21 of 26, with the right sign in 48 of 62 changes over 0.1 eV. Whether the flat cluster of six is the lower gave the observed wetting in 50 of 59 pairs, and wrongly said 'wets' in 9 and 'does not wet' in 0, while guessing that metals alone are wetted gets 50. No nitride, silica or passivated face was among these. A search of twice the effort from another seed, on 25 random pairs of this sort, ended over 0.1 eV lower for 8 of 129 structures and as much higher for 1 (by at most 1.2 eV, or 11% of that one's binding against free atoms). It found 6 forms that the first hadn't, and missed 3. With a denser mesh (and a metal one layer thicker) or a wider sheet, the binding per atom of 12 clusters of four against free atoms moved by at most 0.09 eV (2%). Heaped less flat moved by at most 0.11 eV (10% of its mean size), but for one case whose new search missed the lowest heap, by 2.0 eV.", "doubts": ["Some of these results are doubtful; see the notes after them."], "energies_eV": {"binding per atom, against lone adatoms": {"PBEsol": 0.01, "r²SCAN+rVV10": 0.01, "RPBE": 0.02}, "binding of the last atom, against a lone adatom": {"PBEsol": 0.02, "r²SCAN+rVV10": 0.03, "RPBE": 0.03}, "energy per atom over the bulk metal": {"PBEsol": -0.42, "r²SCAN+rVV10": -0.38, "RPBE": -0.32}, "binding per atom, against free atoms": {"PBEsol": 2.14, "r²SCAN+rVV10": 2.2, "RPBE": 1.66}}, "agreement_on_the_sign": {"binding per atom, against lone adatoms": "too close to tell, as a value is within 0.04 eV of zero"}, "forms_not_found": {"heaped": "Of the heaped structures that PBEsol followed, 7 became flat."}, "structures_in_PBEsol": {"surface_cell_ang": [[10.35, 0.0], [-5.17, 8.96]], "flat": {"shape": "a line", "raised_atoms": 0, "distances_between_neighbours_ang": [3.29], "each_atom's_nearest_in_the_slab_ang": ["Ti 2.82, Ti 2.92, Ti 2.92", "Ti 2.82, Ti 2.91, Ti 2.91"], "heights_over_the_clean_slab's_highest_atom_but_H_ang": [2.29, 2.28], "largest_move_of_a_slab_atom_but_H_ang": 0.04, "atoms'_Hirshfeld_moments_muB": [0.0, 0.0], "moment_of_the_cell_muB": 4.1, "work_function_eV": 3.5, "binding_within_the_cluster_lifted_off_and_frozen_eV": 0.17, "binding_of_that_frozen_cluster_to_the_slab_eV": 4.1, "distance_to_its_periodic_image_ang": 7.1, "atoms_from_its_middle_ang": ["Mg 0.81 1.43 0.01", "Mg -0.81 -1.43 -0.01"], "nearest_slab_atoms_ang": ["Ti 0.01 0.01 -2.29", "Ti 0.00 -2.99 -2.32", "Ti -2.58 -1.50 -2.32", "Ti 0.01 2.98 -2.33", "Ti 2.58 1.50 -2.32"]}}, "lone_adatom": {"binding_against_the_free_atom_eV": {"PBEsol": 2.13, "r²SCAN+rVV10": 2.19, "RPBE": 1.64}, "in_PBEsol": {"each_atom's_nearest_in_the_slab_ang": ["Ti 2.86, Ti 2.86, Ti 2.87"], "heights_over_the_clean_slab's_highest_atom_but_H_ang": [2.25], "largest_move_of_a_slab_atom_but_H_ang": 0.03, "atoms'_Hirshfeld_moments_muB": [0.0], "moment_of_the_cell_muB": 5.4, "work_function_eV": 3.85}}, "free_atom's_unpaired_electrons": {"PBEsol": 0.0, "r²SCAN+rVV10": 0.0, "RPBE": 0.0}, "bulk_metal_cohesive_energy_eV": {"PBEsol": 1.72, "r²SCAN+rVV10": 1.82, "RPBE": 1.33}, "clean_slab_in_PBEsol": {"work_function_eV": 4.6}, "notes_on_the_results": {"doubts": ["The program questioned the state or energy of the lone adatom in PBEsol (unconfirmed_state), the lone adatom in RPBE (unconfirmed_state), the flat cluster in r²SCAN+rVV10 (unconfirmed_state) and the flat cluster in RPBE (unconfirmed_state).", "The clean slab is magnetic in PBEsol, r²SCAN+rVV10 and RPBE, which may be an artefact, and the energies there include whatever of that magnetism the metal quenches."]}, "run_times": ["relaxations with a learned potential, and not DFT, 5 runs (97 to 98 atoms): 1 to 7 s each on one shared H100.", "search for a cluster's structures on the learned potential PET-MAD-S v1.6.0, 2 runs (97 to 98 atoms): 146 to 229 s each on 8 vCPUs (AMD EPYC).", "search for a cluster's structures on the learned potential PET-OMat-S v1.0.0, 2 runs (97 to 98 atoms): 211 to 262 s each on 8 vCPUs (AMD EPYC, Intel Xeon).", "PBEsol points of a first look at a cluster, in the DFT code, 5 runs (97 to 98 atoms): 63 to 232 s each on 16 vCPUs (AMD EPYC, AMD EPYC 9755, Intel Xeon).", "PBEsol points of a first look at a cluster (first steps chosen on PET-MAD-S v1.6.0, corrected to them), in the DFT code, 10 runs (97 to 98 atoms): 69 to 281 s each on 16 vCPUs (AMD EPYC, AMD EPYC 9755, Intel Xeon).", "PBEsol points of a first look at a cluster (first steps chosen on PET-OMat-S v1.0.0, corrected to them), in the DFT code, 8 runs (97 to 98 atoms): 60 to 163 s each on 16 vCPUs (AMD EPYC, Intel Xeon, Intel Xeon 6975P-C).", "PBEsol points that relax a cluster (first steps chosen on PET-MAD-S v1.6.0, corrected to them), in the DFT code, 5 runs (97 to 98 atoms): 101 to 786 s each on 16 vCPUs (AMD EPYC, Intel Xeon).", "PBEsol points that relax a cluster, in the DFT code (98 atoms): 74 s on 16 vCPUs (AMD EPYC).", "PBEsol points that relax a cluster (first steps chosen on PET-OMat-S v1.0.0, corrected to them), in the DFT code, 2 runs (97 to 98 atoms): 93 to 299 s each on 16 vCPUs (AMD EPYC).", "PBEsol points that relax a cluster, with the search for lower states (first steps chosen on PET-MAD-S v1.6.0, corrected to them), in the DFT code, 4 runs (97 to 98 atoms): 436 to 1,856 s each on 32 vCPUs (AMD EPYC, Intel Xeon).", "r²SCAN+rVV10 points that relax a cluster, with the search for lower states (first steps chosen on PET-MAD-S v1.6.0, corrected to them), in the DFT code (98 atoms): 1,855 s on 32 vCPUs (AMD EPYC).", "RPBE points that relax a cluster, with the search for lower states (first steps chosen on PET-MAD-S v1.6.0, corrected to them), in the DFT code (98 atoms): 509 s on 32 vCPUs (AMD EPYC).", "PBEsol single points of a cluster lifted off its slab, with the search for lower states, in the DFT code (2 atoms): 24 s on 8 vCPUs (Intel Xeon).", "r²SCAN+rVV10 relaxation of a clean slab (96 atoms): 1,530 s on 16 vCPUs (AMD EPYC).", "PBEsol relaxation of a clean slab, 2 runs (96 atoms): 63 to 603 s each on 16 vCPUs (AMD EPYC).", "test of whether clusters break a slab's bonds, on the learned potential PET-MAD-S v1.6.0 (100 atoms): 115 s on 4 vCPUs (AMD EPYC).", "test of whether clusters break a slab's bonds, on the learned potential PET-OMat-S v1.0.0 (100 atoms): 93 s on 4 vCPUs (AMD EPYC).", "drawing of a cluster's random starts, 8 runs (97 to 100 atoms): 2 to 4 s each on 4 vCPUs (AMD EPYC, Intel Xeon).", "PBEsol points that relax a cluster, with the search for lower states (first steps chosen on PET-OMat-S v1.0.0, corrected to them), in the DFT code (97 atoms): 422 s on 32 vCPUs (AMD EPYC).", "r²SCAN+rVV10 points that relax a cluster, with the search for lower states (first steps chosen on PET-OMat-S v1.0.0, corrected to them), in the DFT code (97 atoms): 2,293 s on 32 vCPUs (AMD EPYC 9755).", "RPBE relaxation of a clean slab, 2 runs (96 atoms): 60 to 536 s each on 16 vCPUs (AMD EPYC).", "RPBE points that relax a cluster, with the search for lower states (first steps chosen on PET-OMat-S v1.0.0, corrected to them), in the DFT code (97 atoms): 678 s on 32 vCPUs (AMD EPYC).", "PBEsol single point of a clean slab, with the search for lower states, in the DFT code (96 atoms): 667 s on 16 vCPUs (AMD EPYC).", "PBEsol states of a free atom in the DFT code (1 atoms): 8 s on 8 vCPUs (AMD EPYC).", "PBEsol relaxation of a bulk metal in the DFT code (2 atoms): 9 s on 8 vCPUs (AMD EPYC).", "r²SCAN+rVV10 single point of a clean slab, with the search for lower states, in the DFT code (96 atoms): 1,490 s on 16 vCPUs (AMD EPYC).", "r²SCAN+rVV10 states of a free atom in the DFT code (1 atoms): 65 s on 8 vCPUs (AMD EPYC).", "r²SCAN+rVV10 relaxation of a bulk metal in the DFT code (2 atoms): 13 s on 8 vCPUs (AMD EPYC).", "RPBE single point of a clean slab, with the search for lower states, in the DFT code (96 atoms): 552 s on 16 vCPUs (AMD EPYC).", "RPBE states of a free atom in the DFT code (1 atoms): 10 s on 8 vCPUs (AMD EPYC).", "RPBE relaxation of a bulk metal in the DFT code (2 atoms): 11 s on 8 vCPUs (AMD EPYC)."]}